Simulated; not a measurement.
{"property": "local vibrational modes of a defect", "host": "4H-SiC", "formula": "SiC", "defect": "Ge on a site of Si paired with P on a site of Si", "symbol": "Ge_Si–P_Si", "charge": "+1", "space_group_of_the_host": "P6_3mc", "series": ["Local modes of P on a site of Si paired with another defect, in 4H-SiC", "Local modes of Ge_Si–P_Si in 4H-SiC, by charge", "Local modes of Ge_Si–P_Si(+1) across hosts"], "method": "Every value is calculated by DFT, and not measured, in the plane-wave PAW program VASP 6.6.1, and is in the meta-GGA r²SCAN unless it's under another method's name. The cell has 96 sites, on the lattice of r²SCAN in our DFT code, with one mean-value k-point, a cutoff of 500 eV and the PAW files C_GW_new, Ge_d, P_GW and Si. Its charge has a uniform background, and its forces no correction for that. Each run began with a rough one in PBEsol, from neutral atoms, whose mismatch in charge can set off a BRMIX warning there. The form and spin that it starts from were the lowest at this charge in HSE06, in a search of many sites, shapes and spins in our DFT code, on an earlier build, in which this charge is stable for some Fermi levels. That leaves out states whose carrier spreads into the host's bands. Such a search misses a lower form in about 4% of cases. r²SCAN relaxed that start, and moved the light atom (P#1) by ±0.02 Å along three axes. The other force constants began as the perfect supercell's in r²SCAN, with guessed springs for new bonds. Those that a local mode needs were then calculated, by further moves along it, until at least 95% of it lay along calculated moves. That analysis is by our own code. To compare methods, the screened hybrid HSE06 and the GGAs PBEsol and RPBE were each set to relax the defect in that cell, and to move one light atom there along its stiffest axis. All keep that one lattice. Each method's own would change its values. There is no dispersion term, spin–orbit coupling, temperature or zero-point expansion of the lattice.", "lab_check": "For modes of heavier atoms, r²SCAN passed a check against 45 measured lines in semiconductors, with none in an oxide. It found no mode for one. Its harmonic values of the rest were 2.0% off on average and 9% at worst, and its changes between defects in one host were 8% off, with the right sign in 269 of the 270 that were over 3%. HSE06 was about 2% off, and PBEsol and RPBE 3 to 4% too low. Over both H and heavier atoms, 45 isotope shifts were 4.6% off. Most of the measured lines were read in abstracts, reviews and tables, and no mode in a gap of the host's bands was among them.", "known_error": "In 95 defects in oxides, nitrides and other crystals with wide gaps, a cell of about twice this size changed local modes by 0.5% on average and 2.6% at most, but for one that relaxed otherwise. A 2×2×2 k-mesh changed those of about 120 defects by 0.2% on average and 3% at most. Harder PAW files at 950 eV changed 115 defects' modes by 0.5% on average and 7% at most. Moving every atom changed three defects' by at most 0.2%. A mode near a band's edge can count as local in one cell and not in another, and one can be missed if it's weakly localised, above all in a gap, or if it lies mostly on a displaced neighbour. Under 1,000 cm⁻¹ HSE06's values, which come from its forces, are now and then rough. ", "definitions": "A local mode here lies outside the perfect crystal's phonon bands (over 1% above their top, or in a gap and 2.5% clear of them), and has at least 30% of its kinetic energy on the light atoms and their neighbours. The defect's other atoms may have modes of their own, which are given apart, and only where they were calculated and lie over 2% above the bands. The point group is that of the atoms within about 3 Å of the defect, to 0.05 Å. Modes that it makes degenerate are given as one, at their mean, since the cell's shape and its k-points can split them, and can lower the point group too. Wavenumbers are harmonic unless they're called anharmonic, and are for each element's commonest isotope. Whether a mode shows in infrared absorption or Raman scattering isn't calculated. A light atom's force constants and own wavenumbers are with every other atom held, along its three principal axes, and aren't lines of a spectrum. Its quartiles are those of the wavenumbers among which its kinetic energy along that axis is shared once all atoms move. Inside the host's bands these are rough, since they rest mostly on the perfect crystal's force constants, and are no sharp lines. A small v is a vacancy.", "structure_in_r²SCAN": {"shape": "One Ge lies on a 4-fold site of Si, with 4 C at 1.95 to 1.99 Å. One P lies on a 4-fold site of Si, with 4 C at 1.81 to 1.82 Å. Those two atoms are 3.10 Å apart.", "point_group": "Cs", "atoms_Å": {"P#1": "0.000 0.000 0.000", "C#2": "-0.045 -0.025 1.811", "C#3": "-1.482 -0.858 -0.606", "C#4": "0.009 1.719 -0.597", "C#5": "1.496 -0.853 -0.594", "Ge#6": "1.560 0.902 2.523"}, "largest_force_left_eV/Å": 0.003}, "electrons_in_r²SCAN": {"net_spin_μB": 0, "least_gap_within_one_spin_at_the_k_point_eV": 3.09, "energies_of_other_net_spins_above_it_unrelaxed_eV": {"2 μB": 3.06}}, "top_of_the_host's_phonon_bands_in_r²SCAN": "956 cm⁻¹, from the force constants of a perfect cell of 160 sites. Those lack the long-range field of the longest longitudinal optical waves, which may lie higher, or in a gap. Without that field a gap among the optical bands can also close, and a mode in it then isn't listed.", "local_modes": "In r²SCAN none was found about P#1, whose motion is shared among the host's own modes, or only weakly localised.", "light_atoms_in_r²SCAN": [{"atom": "P#1", "neighbours_Å": {"C#2": 1.812, "C#3": 1.817, "C#4": 1.819, "C#5": 1.821}, "principal_axes": [{"axis": "0.10 0.01 1.00", "force_constant_eV/Å²": 31.0, "own_wavenumber_cm⁻¹": 522, "quartiles_cm⁻¹": [340, 430, 570]}, {"axis": "0.66 0.75 -0.07", "force_constant_eV/Å²": 30.8, "own_wavenumber_cm⁻¹": 520, "quartiles_cm⁻¹": [350, 430, 580]}, {"axis": "0.75 -0.66 -0.07", "force_constant_eV/Å²": 30.5, "own_wavenumber_cm⁻¹": 517, "quartiles_cm⁻¹": [370, 440, 580]}]}], "own_wavenumber_of_P#1_along_its_stiffest_axis": {"by_method_cm⁻¹": {"r²SCAN": 522, "HSE06": 529, "PBEsol": 514, "RPBE": 515}, "methods'_range_as_%_of_their_mean": 2.8}, "bonds_by_method_Å": {"mean from P#1 to C#2, C#3, C#4 and C#5": {"r²SCAN": 1.817, "HSE06": 1.816, "PBEsol": 1.815, "RPBE": 1.819}}, "host_crystal": {"primitive_cell_Å": ["3.0779 0.0000 0.0000", "-1.5390 2.6655 0.0000", "0.0000 0.0000 10.0772"], "supercell_matrices": {"96 sites": [[4, 2, 0], [-2, 2, 0], [1, 2, 1]]}}, "run_times": ["r²SCAN relaxation, force constants and local modes, in VASP, in the small cell (96 atoms): 528 s on 16 vCPUs (Intel Xeon).", "HSE06 relaxation and displacements, in VASP, in the small cell (96 atoms): 845 s on 32 vCPUs (AMD EPYC).", "PBEsol relaxation and displacements, in VASP, in the small cell (96 atoms): 222 s on 16 vCPUs (AMD EPYC).", "RPBE relaxation and displacements, in VASP, in the small cell (96 atoms): 196 s on 16 vCPUs (Intel Xeon).", "r²SCAN single point at another spin, in VASP, in the small cell (96 atoms): 141 s on 16 vCPUs (Intel Xeon)."]}